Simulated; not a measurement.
{"film": "amorphous In–Ga–Zn oxide (In:Ga:Zn = 2:1:2)", "defect": "an oxygen vacancy", "series": "Oxygen vacancies in amorphous In–Ga–Zn oxide (In:Ga:Zn = 2:1:2), from site to site", "method": "Plane-wave PAW DFT in our DFT code, at the one k-point (¼, ¼, ¼) and at the film's own fixed lattice. r²SCAN found the structures, with the middle of a smooth cutoff at 330 eV in the searches and then at 540 eV. HSE06, DD-PBE0 and HISS are single points at those structures, at 510 eV. DD-PBE0 has 1/ε∞ = 0.265 of exact exchange, by the film's calculated ε∞, and HISS is a double range-separated hybrid. An even number of electrons was relaxed without spin, and then tested for a lower magnetic state in r²SCAN, but in the hybrids only at saddles with a narrow gap. \"HSE06, relaxed\" is no single point, but has each structure converged again in HSE06. At each charge DFT relaxed starting structures about the site, and for a full shell that stayed there a learned potential proposed more. The lowest form at the site was taken, which needn't be the lowest in the cell. Where hops were searched, it then settled, step by step, into any lower minimum that it reaches with its electrons kept, either over less than 0.2 eV or, if that minimum is no hop away, by a way no higher than its lowest hop. Values are for the settled form unless they say otherwise. A vacancy lies at that O site of the perfect film which is left over when all O are matched to those by the least movement, so it can move while trapped electrons stay on some of the same metals. An ionised one often settles at another site, and its main level then includes that move. Annealing, which wasn't done, would let an ionised one find lower sites and the glass close up further about it, and so raise its levels. A hop moves an O or H by over 1.5 Å to another site, or changes what an H is bonded to. It keeps any trapped electrons at every minimum and saddle on its way, and in r²SCAN has a barrier back of at least 0.15 eV. Its barrier is r²SCAN's highest saddle over the start, with no zero-point energy or correction for images. Where it has several, those within 0.1 eV of that one were tested too, and some lower ones, as where its prefactor is large. Its rate adds the waiting time over any of them that lengthens the wait by a quarter or more in some method. An untested one may still be the slowest. A rate is along that one way, and counts no time in any minimum but the start. A hop's end may fall further. A single hop may be undone, so these aren't the activation energies of diffusion. Climbing-image nudged elastic bands (NEBs) ran towards the likeliest neighbouring minima. A saddle was sought at each hump, and any that converged was relaxed down both sides, until saddles, or NEBs with no hump, joined the two ends, or a few rounds had run. The lowest hops found are given, with each sort of end in turn. Rates are from harmonic transition-state theory with quantum modes and no thermal expansion, times Skodje and Truhlar's tunnelling factor for a parabolic barrier. A prefactor is one saddle's rate divided by exp(−barrier/kT), so it includes the zero-point energy, which the barrier leaves out. Every method's rate has r²SCAN's prefactor, in which any other mode within 15 cm⁻¹ of zero counts as 15. The modes are the whole cell's, at the lower cutoff. Structures and charges are r²SCAN's. In, Ga and Zn count as bonded to O within 2.65, 2.35 and 2.5 Å, and to H within 2.45, 2.2 and 2.25. A bond to O is broken or made if it passes that by 0.15 Å on both sides. Coordinates are in Å from the O, the vacant site, the H or the middle of two H.", "film's_making": "The film is modelled by 7 cubic, periodic and stoichiometric cells of 161 atoms, with no surface and no hydrogen of their own. A learned potential cooled each from a melt, at 10 K/ps from 1,900 to 700 K, at no pressure. 1 more of this film's cells was dropped for beginning to crystallise. r²SCAN relaxed the cells to zero pressure, though a cube keeps a shear stress of about 1 GPa, and aged them: it put a vacancy (neutral, and +2) or a proton at each O, or a hydride beside each metal atom, relaxed, undid that and relaxed again, and kept any form that was over 0.04 eV lower with no O–O or metal–metal bond. A wider search can still find lower ones. A sputtered or ALD film isn't made so, and its structure may differ.", "known_errors": "At 34 sites r²SCAN's search was repeated with twice the effort and another seed. Of their 50 lowest barriers, 37 stayed within 0.05 eV. The rest moved by a median of 24%, and three several-fold, mostly as the defect began in another form. At the full cutoff and with opposite finite differences, 12 hops' r²SCAN prefactors moved by 0.08 of a decade (root mean square; 20%), but the harmonic approximation itself wasn't tested. Converged again in cells eight times as large, in r²SCAN at the lower cutoff, 61 barriers moved by 0.10 eV (root mean square; 12% of their mean), and most where the defect rearranges the film widely. Nine more had saddles whose filled level lay over r²SCAN's conduction edge or within 0.3 eV of it, and at least four of those ionised. Even with their electrons kept at the defect, the nine fell by 25% on average (17% in HSE06 at those structures), and two by over 75%. At the same structures, 31 r²SCAN barriers differed in VASP by 0.05 eV (root mean square; 6%). Against the RPA at the same structures, 36 barriers of defects with H were on average 12% lower in r²SCAN, and 7 to 8% in HSE06 and DD-PBE0, while HISS's scattered by 12%. For 24 of bare vacancies, the root mean square difference was 5% in HSE06 and DD-PBE0, 10% in r²SCAN and 14% in HISS. ", "lab_check": "We found no measured barrier or rate that is known to be this defect's, so these values are unchecked. Models of films' anneals and transistors' drift that were built on like calculations have missed their tests against measurements.", "cell": {"atoms": "In28 Ga14 Zn28 O91", "side_Å": 12.71, "film's_density_g/cm³": 6.03}, "site": "cell 2, site 87 (InGaZn2), an O that was chosen at random, apart from its cell's others", "charges": [{"charge": "+2", "start": {"vacant_O_site_in_the_perfect_film,_which_isn't_the_chosen_one": {"its_metals_(and_how_many_O_each_has)": "Ga at 1.88 Å (5 O), In at 2.10 Å (6 O), In at 2.30 Å (5 O), Zn at 2.35 Å (5 O)", "Bader_charge_e": -1.33, "electron's_potential_energy_over_the_mean_at_O_eV": 0.61}}, "search": "19 relaxations at neighbouring places, 43 NEBs and 50 saddles, after pooling with another search in this cell", "hops": [{"hop": "the vacancy moves", "saddles_on_the_way": 3, "at_the_highest": "a rearrangement on the way", "film's_change": {"furthest_move": "O by 1.71 Å", "move_over_0.5_Å": "4 O and 1 Ga", "bonds_broken": "1 In–O, 1 Ga–O and 2 Zn–O", "bonds_made": "2 In–O, 2 Ga–O and 1 Zn–O"}, "saddle": {"its_unstable_mode_moves_most": "Ga", "moving_O's_metals": "In at 2.12 Å (5 O), In at 2.16 Å (5 O), In at 2.27 Å (6 O)", "atoms_within_3.5_Å_of_the_moving_O_xyz": "O 0.00 0.00 0.00; In 1.34 -0.33 1.61; In -1.94 0.94 -0.13; In 1.09 1.83 -0.77; Ga 0.51 -2.58 -0.72; O 2.75 0.59 0.29; O -0.96 2.54 -1.12; O -0.92 -2.41 -1.74; O 1.78 0.72 -2.46; O 0.15 -1.81 2.61; O 0.78 3.01 0.96; Zn -0.49 2.33 2.26; O -3.19 -0.78 0.01; O 0.37 0.75 3.19; O -2.21 1.77 1.76", "imaginary_wavenumber_cm⁻¹": 65}, "end": {"metals_about_the_emptied_site": "InGaZn"}, "end_over_the_start_eV": {"r²SCAN": 1.1, "HSE06": 1.22, "DD-PBE0": 1.25, "HISS": 1.46, "HSE06, relaxed": 1.22}, "barrier_eV": {"r²SCAN": 1.35, "HSE06": 1.47, "DD-PBE0": 1.5, "HISS": 1.71, "HSE06, relaxed": 1.48}, "barrier's_range_across_methods": {"eV": 0.36, "percent_of_their_mean": 24}, "zero-point_change_eV": -0.06, "other_saddles_that_slow_it": [{"over_r²SCAN's_highest_eV": {"r²SCAN": -0.01, "HSE06": -0.04, "DD-PBE0": -0.04, "HISS": -0.08}, "imaginary_wavenumber_cm⁻¹": 52, "zero-point_change_eV": -0.05, "prefactor_THz": {"100 °C": 34.0, "250 °C": 29.0, "400 °C": 27.0}}], "rates": {"100 °C": {"prefactor_THz": 49.0, "log10_of_the_rate_per_second": {"r²SCAN": -4.8, "HSE06": -6.3, "DD-PBE0": -6.7, "HISS": -9.4, "HSE06, relaxed": -6.4}, "range_in_decades": 4.6}, "250 °C": {"prefactor_THz": 39.0, "log10_of_the_rate_per_second": {"r²SCAN": 0.3, "HSE06": -0.8, "DD-PBE0": -1.0, "HISS": -3.0, "HSE06, relaxed": -0.8}, "range_in_decades": 3.3}, "400 °C": {"prefactor_THz": 35.0, "log10_of_the_rate_per_second": {"r²SCAN": 3.1, "HSE06": 2.3, "DD-PBE0": 2.1, "HISS": 0.6, "HSE06, relaxed": 2.3}, "range_in_decades": 2.5}}, "notes": ["Its rates count the other saddle given too, while the barrier and the prefactor beside them are those of r²SCAN's highest alone. A height over it is from single points at both saddles, as the search left them, with spin tested only at a narrow gap. Relaxed HSE06 takes HSE06's."]}, {"hop": "the vacancy moves", "saddles_on_the_way": 2, "film's_change": {"furthest_move": "O by 2.83 Å", "move_over_0.5_Å": "8 O, 2 In and 4 Zn", "bonds_broken": "3 In–O, 1 Ga–O and 5 Zn–O", "bonds_made": "5 In–O, 1 Ga–O and 3 Zn–O"}, "saddle": {"its_unstable_mode_moves_most": "O", "moving_O's_metals": "Zn at 1.83 Å (4 O), Zn at 1.86 Å (4 O), Ga at 1.89 Å (5 O)", "atoms_within_3.5_Å_of_the_moving_O_xyz": "O 0.00 0.00 0.00; Zn -0.32 0.49 -1.73; Zn 1.06 0.18 1.51; Ga -0.68 -1.71 0.39; O 0.12 -1.59 2.11; O -2.39 -0.81 1.06; O 0.75 -2.84 -0.17; O -2.23 0.38 -1.88; In -1.18 2.59 1.29; O -0.92 1.07 2.80; Ga -3.12 0.28 -0.25; O 0.96 1.49 -2.68; O 0.01 -1.11 -3.04; O 1.02 2.64 1.72; O 2.89 0.17 1.73; In 1.45 -2.32 -2.08", "imaginary_wavenumber_cm⁻¹": 64}, "end": {"metals_about_the_emptied_site": "InZn3"}, "end_over_the_start_eV": {"r²SCAN": 0.97, "HSE06": 0.87, "DD-PBE0": 0.86, "HISS": 0.78, "HSE06, relaxed": 0.87}, "barrier_eV": {"r²SCAN": 1.46, "HSE06": 1.43, "DD-PBE0": 1.43, "HISS": 1.41, "HSE06, relaxed": 1.41}, "barrier's_range_across_methods": {"eV": 0.05, "percent_of_their_mean": 3}, "zero-point_change_eV": 0.01, "rates": {"100 °C": {"prefactor_THz": 150.0, "log10_of_the_rate_per_second": {"r²SCAN": -5.6, "HSE06": -5.1, "DD-PBE0": -5.1, "HISS": -4.9, "HSE06, relaxed": -4.9}, "range_in_decades": 0.7}, "250 °C": {"prefactor_THz": 180.0, "log10_of_the_rate_per_second": {"r²SCAN": 0.2, "HSE06": 0.5, "DD-PBE0": 0.5, "HISS": 0.7, "HSE06, relaxed": 0.7}, "range_in_decades": 0.5}, "400 °C": {"prefactor_THz": 200.0, "log10_of_the_rate_per_second": {"r²SCAN": 3.4, "HSE06": 3.6, "DD-PBE0": 3.6, "HISS": 3.7, "HSE06, relaxed": 3.7}, "range_in_decades": 0.4}}}, {"hop": "the vacancy moves", "saddles_on_the_way": 3, "at_the_highest": "a rearrangement on the way", "film's_change": {"furthest_move": "O by 2.09 Å", "move_over_0.5_Å": "17 O, 2 In and 5 Zn", "bonds_broken": "3 In–O, 1 Ga–O and 5 Zn–O", "bonds_made": "3 In–O, 2 Ga–O and 4 Zn–O"}, "saddle": {"its_unstable_mode_moves_most": "O", "moving_O's_metals": "Ga at 1.85 Å (4 O), Zn at 1.93 Å (3 O), In at 2.17 Å (6 O)", "atoms_within_3.5_Å_of_the_moving_O_xyz": "O 0.00 0.00 0.00; Ga 0.91 -1.58 0.33; Zn -1.06 0.04 -1.61; In 1.04 1.87 0.36; O 0.12 -1.78 2.03; O 0.46 2.17 -1.80; Ga 1.61 0.76 -2.30; O 2.12 0.82 1.84; In -1.74 -0.44 2.33; O 0.03 -2.89 -0.64; O 0.22 -0.23 -2.99; O 2.75 1.22 -0.90; O -0.31 2.80 1.61; O 2.68 -1.84 0.18; O -2.91 0.07 -1.62; Zn 1.32 -0.22 3.11; O -3.07 0.88 1.35", "imaginary_wavenumber_cm⁻¹": 52}, "end": {"metals_about_the_emptied_site": "InGaZn2"}, "end_over_the_start_eV": {"r²SCAN": 1.27, "HSE06": 1.2, "DD-PBE0": 1.21, "HISS": 1.3, "HSE06, relaxed": 1.2}, "barrier_eV": {"r²SCAN": 1.51, "HSE06": 1.46, "DD-PBE0": 1.47, "HISS": 1.5, "HSE06, relaxed": 1.46}, "barrier's_range_across_methods": {"eV": 0.05, "percent_of_their_mean": 4}, "zero-point_change_eV": 0.01, "rates": {"100 °C": {"prefactor_THz": 19.0, "log10_of_the_rate_per_second": {"r²SCAN": -7.1, "HSE06": -6.5, "DD-PBE0": -6.6, "HISS": -7.0, "HSE06, relaxed": -6.4}, "range_in_decades": 0.7}, "250 °C": {"prefactor_THz": 23.0, "log10_of_the_rate_per_second": {"r²SCAN": -1.2, "HSE06": -0.7, "DD-PBE0": -0.8, "HISS": -1.1, "HSE06, relaxed": -0.7}, "range_in_decades": 0.5}, "400 °C": {"prefactor_THz": 25.0, "log10_of_the_rate_per_second": {"r²SCAN": 2.1, "HSE06": 2.4, "DD-PBE0": 2.4, "HISS": 2.1, "HSE06, relaxed": 2.5}, "range_in_decades": 0.4}}}]}, {"charge": "0", "start": {"vacant_O_site_in_the_perfect_film": {"its_metals_(and_how_many_O_each_has)": "Ga at 1.87 Å (5 O), Zn at 1.97 Å (4 O), In at 2.08 Å (5 O), Zn at 2.16 Å (4 O)", "Bader_charge_e": -1.32, "electron's_potential_energy_over_the_mean_at_O_eV": -0.32}, "trapped_electrons": {"of_the_highest_filled_level": "Zn with 3 O has 13% (and gains 0.40 e), In with 4 O has 10% (and gains 0.42 e), Ga with 4 O has 10% (and gains 0.47 e)", "closest_of_those_metals": "Zn–Ga at 2.52 Å, against 3.06 in the perfect film"}}, "search": "13 relaxations at neighbouring places, 11 NEBs and 17 saddles", "ionising": "It can give electrons to the conduction band. In r²SCAN the lowest such way found has its top 0.41 eV over the start. That is only an upper bound, and has no rate, since the band lies well over its true edge at this k-point.", "hops": "None with a converged saddle and its electrons trapped all the way was found within about 3.5 eV, which doesn't show that there is none."}], "note_on_the_runs": "A run of rough relaxations has up to four, with the time of all and the steps of the longest.", "run_times": ["rough r²SCAN relaxations of a search, in our DFT code, 10 runs (160 atoms): 53 to 496 s each on 8 vCPUs (AMD EPYC).", "rough r²SCAN bands, with their saddles and descents, in our DFT code, 54 runs (160 atoms): 106 to 1,916 s each on 8 vCPUs (AMD EPYC, Intel Xeon).", "a rough r²SCAN saddle and its descents, in our DFT code, 3 runs (160 atoms): 297 to 418 s each on 4 vCPUs (AMD EPYC 9755).", "r²SCAN saddle search and single point, in our DFT code, 4 runs (160 atoms): 203 to 965 s each on 8 vCPUs (AMD EPYC, AMD EPYC 9755, Intel Xeon).", "single points in HSE06, DD-PBE0, HISS, with the search for lower states, in our DFT code, 2 runs (160 atoms): 37 to 39 s each on one H100.", "HSE06 saddle search and single point, in our DFT code (160 atoms): 29 s on one H100.", "r²SCAN relaxation and single point, in our DFT code, 3 runs (160 atoms): 145 to 221 s each on 8 vCPUs (AMD EPYC, AMD EPYC 9755).", "HSE06 relaxation and single point, in our DFT code (160 atoms): 21 s on one H100.", "the whole cell's rough r²SCAN force constants, by finite differences, in our DFT code, 3 runs (160 atoms): 144 to 156 s each on one H100.", "single points in HSE06, DD-PBE0, HISS, with the search for lower states, in our DFT code, 4 runs (160 atoms): 35 to 45 s each on one H200.", "HSE06 saddle search and single point, in our DFT code, 2 runs (160 atoms): 27 to 41 s each on one H200.", "HSE06 relaxation and single point, in our DFT code, 2 runs (160 atoms): 19 to 23 s each on one H200.", "the whole cell's rough r²SCAN force constants, by finite differences, in our DFT code, 2 runs (160 atoms): 140 to 163 s each on one H200.", "single points in r²SCAN, HSE06, DD-PBE0, HISS, with the search for lower states, in our DFT code, 2 runs (160 atoms): 51 to 56 s each on one H100."]}